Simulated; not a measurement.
{"series": "Thermal ALD on Ni₂Al₃(10-11) with Al(CH3)3 and then H2", "what_changes": "the metal's precursor", "about": "These values are gathered from the members' own records, and the series may have further members that aren't given here. A pair of members is compared in the methods that have both. The methods disagree on it if two put it in opposite orders, each by more than any stated margin, and it's otherwise too close to tell if one is within that margin. Signs are counted likewise. A percentage is null where the mean size is within the margin. Agreement between methods doesn't show that they're right.", "quantities": [{"quantity": "the lowest temperature at which the precursor by itself goes on depositing its metal, or a carbide, nitride, oxide or phosphide of it, in K", "methods_and_checks": ["Our own mean-field simulations of thermal ALD on one face of the film, every 25 °C from 50 to 650 °C, with rate constants from plane-wave DFT: rev-vdW-DF2's structures and vibrations, and each functional's single points. Doses are 10 Pa of the precursor for 2 s and 100 Pa of each co-reactant for 10 s. optB88-vdW is close kin to rev-vdW-DF2, and RPBE has no dispersion, which can give a molecule a false barrier to landing. The model has only the film's own surface and buries free carbon only where a quantity says so, so it can miss the decomposition that ends a real window. It assumes that by-products never return, so that an uphill cycle can run, that a dose of Si or B limits itself, and that just one layer of a compound film can react in a cycle, and mixes freely. It also assumes that H and a co-reactant's own species don't crowd the precursor's, though in DFT's layers they do. Many windows rest on that, so a note gives rev-vdW-DF2's value with shared crowding where it differs. Each cycle has its own list of steps, whose choice can change a carbon-bearing precursor's growth hundreds of times, and decide whether there is any. A full layer can jam, since a step's products need their whole size in it, which can give a false lack of growth. Growth can be very sensitive to those sizes: making one residue 7% smaller cut one cycle's a hundredfold, and giving fragments that differ only in H their own sizes, in place of one, moved some onsets by over 200 K, in several functionals alike. Growth counts as the film's where it's near its composition, the precursor doesn't go on depositing with its residues, and no one foreign solid stays favoured, with over one atom a nm² of its foreign elements on the face, through all the doses (in unlimited growth, the precursor's) of the last cycle, or of most of the last ones where they swing. One usually is after some dose, so a real film may be impure. Growth doesn't count as self-limited where a longer dose of the precursor, or of a co-reactant with Al or Zn, was found to raise the deposit steeply, to several layers. All four functionals put every checked deposition from a halide, a carbonyl or RuO4 too far uphill, by about half of its enthalpy's mean size, so a lack of growth, or etching, may be false even where they agree. This model missed our pass mark against published processes (70% of each outcome right, and temperatures within 50 K, better than guessing their median and 75% in order). So did an earlier version, whose cases guided its changes. It ran at its own doses, on flat faces, and is fitted to no case, but wasn't built blind to any. Growth counted, self-limited or not, at any temperature that the paper tried, unless one foreign solid stayed favoured. The figures are rev-vdW-DF2's. Its new cases are too few for a pass. Of 6 processes that grew the metal, it grew it in 3, but all of those are just old cases with one more dose. In 6 that grew an oxide or a nitride, it grew no metal, but nothing else either. For 7 precursors, its temperatures of decomposition were a mean 219 K from the published ones (42% of the absolute temperature; +162 K with its sign), or 120 K (23%; +40 K) if their carbon can become graphite, against 85 K for guessing their median. Many of the published ones are only upper bounds, and one is disputed. On the old cases, which are no test of the changes, it grew the metal in 19 of the 24 that did (RPBE in 4, and rev-vdW-DF2 in 2 if every adsorbate crowds every other), and wrongly in 3 of the 11 that didn't. It was off by 78 K (16%; +58 K) in 18 lowest reported temperatures of growth, against 47 K for guessing, and by 267 K (50%; +255 K) in 8 of decomposition, or 126 K (24%; +37 K) with graphite, against 86 K. Temperatures outside 50 to 650 °C count as those ends, and without graphite 9 of the 15 precursors didn't decompose below 650 °C. Most of the processes that grew the metal burn the ligands of Ru, Rh or Ir, and none confirms the model's growth from a chloride, or of a silicide or an aluminide. The model also missed our pass mark on published processes for Co, Cu, Ni, Pt, W and four nitrides, with no silicide or aluminide among them. They were listed beforehand, but the model was then changed after runs on closely related cycles, and a few weren't calculated. In rev-vdW-DF2 it grew the metal in 13 of 15 that did (7 if every adsorbate crowds every other, and 4 in RPBE), though two of those were only a Cu precursor's own decomposition. The count stayed at 13 until more of nitrogen's steps were added, which made it 14, but that came after these results had been seen, so the gain is no test. It grew the metal in just 2 of 12 more that had been set aside as poorer tests. It grew a conducting nitride in 2 of 10 that did, and only from 450 °C. Of 28 that gave an oxide, another nitride or nothing, it wrongly grew the conductor in 11 (4 with that crowding), and nothing in 14. With O₂ or O₃ as the only co-reactant, all 12 processes of Co, Cu, Ni and W really gave oxides, but it gave the metal in 7. It was off by a mean 122 K (23% of the absolute temperature; +89 K with its sign) in 11 lowest reported temperatures of growth, most of all on the nitrides, against 79 K for guessing their median. In 11 temperatures of decomposition, many only bounds and none on Cu or Ni, it was off by 264 K (51%; +264 K), or 135 K (26%; +84 K) with graphite, against 66 K. Those figures count as 650 °C the 2 that didn't grow below that, and the 7 that didn't decompose (1 with graphite)."], "members": [{"member": "Ni(CH2CHCH2)2", "note": "With shared crowding, 648 K. Any metal from the precursor by itself grows at this compound face's rates, though it would soon cover the face, so such growth may be false. As the precursor lands, a ligand already lets go of much of its hold on the metal, so its binding includes that, and its first barriers aren't those of the whole molecule. Whether a search finds such a form is partly chance, and can make similar precursors' binding differ by over 2 eV. The precursor's carbon has no sink in the model's main runs, so any that stays shuts the face, and limits the growth by assumption. A lack of deposition by the precursor alone, or a window's upper end, is therefore no sign that it's stable. In the other limit, if its carbon can also become graphite with no barrier, which may be too easy, the precursor alone first goes on depositing at 375 °C in rev-vdW-DF2. Only bare C atoms and chains become graphite, so any other fragments can jam the face, and delay that by over 100 K.", "rev-vdW-DF2": 773.0, "optB88-vdW": 798.0}, {"member": "Ni(CH2CHCH2)Cp", "note": "No temperature can be given in RPBE. Any metal from the precursor by itself grows at this compound face's rates, though it would soon cover the face, so such growth may be false. The precursor's carbon has no sink in the model's main runs, so any that stays shuts the face, and limits the growth by assumption. A lack of deposition by the precursor alone, or a window's upper end, is therefore no sign that it's stable. Only bare C atoms and chains become graphite, so any other fragments can jam the face, and delay that by over 100 K."}, {"member": "Ni(CO)4", "note": "No temperature can be given in RPBE. Perhaps lower in optB88-vdW. With shared crowding, 373 K. Any metal from the precursor by itself grows at this compound face's rates, though it would soon cover the face, so such growth may be false. The precursor's carbon has no sink in the model's main runs, so any that stays shuts the face, and limits the growth by assumption. A lack of deposition by the precursor alone, or a window's upper end, is therefore no sign that it's stable. In the other limit, if its carbon can also become graphite with no barrier, which may be too easy, the precursor alone first goes on depositing at 75 °C in rev-vdW-DF2. Only bare C atoms and chains become graphite, so any other fragments can jam the face, and delay that by over 100 K. Near or below the simulated amounts of C*, DFT's layers rebuild the face or react, so their saturation is unsure, and a real face may go on reacting.", "rev-vdW-DF2": 348.0, "r²SCAN+rVV10": 398.0}, {"member": "Ni(EtCp)2", "note": "No temperature can be given in rev-vdW-DF2, r²SCAN+rVV10, optB88-vdW and RPBE. With shared crowding, 873 K. The precursor's carbon has no sink in the model's main runs, so any that stays shuts the face, and limits the growth by assumption. A lack of deposition by the precursor alone, or a window's upper end, is therefore no sign that it's stable. In the other limit, if its carbon can also become graphite with no barrier, which may be too easy, the precursor alone first goes on depositing at 400 °C in rev-vdW-DF2. Only bare C atoms and chains become graphite, so any other fragments can jam the face, and delay that by over 100 K."}, {"member": "Ni(Me-amd)2", "note": "No temperature can be given in r²SCAN+rVV10 and optB88-vdW. With shared crowding, none. Any metal from the precursor by itself grows at this compound face's rates, though it would soon cover the face, so such growth may be false. As the precursor lands, a ligand already lets go of much of its hold on the metal, so its binding includes that, and its first barriers aren't those of the whole molecule. Whether a search finds such a form is partly chance, and can make similar precursors' binding differ by over 2 eV. The precursor's carbon has no sink in the model's main runs, so any that stays shuts the face, and limits the growth by assumption. A lack of deposition by the precursor alone, or a window's upper end, is therefore no sign that it's stable. In the other limit, if its carbon can also become graphite with no barrier, which may be too easy, the precursor alone first goes on depositing at 100 °C in rev-vdW-DF2. Only bare C atoms and chains become graphite, so any other fragments can jam the face, and delay that by over 100 K. Near or below the simulated amounts of C* and N*, DFT's layers rebuild the face or react, so their saturation is unsure, and a real face may go on reacting.", "rev-vdW-DF2": 373.0, "RPBE": 373.0}, {"member": "Ni(PF3)4", "note": "None up to 923 K in rev-vdW-DF2, r²SCAN+rVV10, optB88-vdW and RPBE."}, {"member": "Ni(acac)2", "note": "No temperature can be given in rev-vdW-DF2, r²SCAN+rVV10, optB88-vdW and RPBE. As the precursor lands, a ligand already lets go of much of its hold on the metal, so its binding includes that, and its first barriers aren't those of the whole molecule. Whether a search finds such a form is partly chance, and can make similar precursors' binding differ by over 2 eV. The precursor's carbon has no sink in the model's main runs, so any that stays shuts the face, and limits the growth by assumption. A lack of deposition by the precursor alone, or a window's upper end, is therefore no sign that it's stable. In the other limit, if its carbon can also become graphite with no barrier, which may be too easy, the precursor alone still stops up to 650 °C in rev-vdW-DF2. Other residues, or fragments that don't reach bare C, can still shut the face, so that is no sign of stability either. Near or below the simulated amounts of O*, DFT's layers rebuild the face or react, so their saturation is unsure, and a real face may go on reacting."}, {"member": "Ni(dmap)2", "note": "Any metal from the precursor by itself grows at this compound face's rates, though it would soon cover the face, so such growth may be false. As the precursor lands, a ligand already lets go of much of its hold on the metal, so its binding includes that, and its first barriers aren't those of the whole molecule. Whether a search finds such a form is partly chance, and can make similar precursors' binding differ by over 2 eV. The precursor's carbon has no sink in the model's main runs, so any that stays shuts the face, and limits the growth by assumption. A lack of deposition by the precursor alone, or a window's upper end, is therefore no sign that it's stable. In the other limit, if its carbon can also become graphite with no barrier, which may be too easy, the precursor alone first goes on depositing at 225 °C in rev-vdW-DF2. Only bare C atoms and chains become graphite, so any other fragments can jam the face, and delay that by over 100 K. Near or below the simulated amounts of O*, DFT's layers rebuild the face or react, so their saturation is unsure, and a real face may go on reacting.", "rev-vdW-DF2": 523.0, "r²SCAN+rVV10": 798.0, "optB88-vdW": 673.0, "RPBE": 473.0}, {"member": "Ni(iPr-amd)2", "note": "No temperature can be given in rev-vdW-DF2, r²SCAN+rVV10, optB88-vdW and RPBE. As the precursor lands, a ligand already lets go of much of its hold on the metal, so its binding includes that, and its first barriers aren't those of the whole molecule. Whether a search finds such a form is partly chance, and can make similar precursors' binding differ by over 2 eV. The precursor's carbon has no sink in the model's main runs, so any that stays shuts the face, and limits the growth by assumption. A lack of deposition by the precursor alone, or a window's upper end, is therefore no sign that it's stable. In the other limit, if its carbon can also become graphite with no barrier, which may be too easy, the precursor alone still stops up to 650 °C in rev-vdW-DF2. Other residues, or fragments that don't reach bare C, can still shut the face, so that is no sign of stability either. Near or below the simulated amounts of N*, DFT's layers rebuild the face or react, so their saturation is unsure, and a real face may go on reacting."}, {"member": "Ni(iPr-dad)2", "note": "No temperature can be given in rev-vdW-DF2, r²SCAN+rVV10, optB88-vdW and RPBE. As the precursor lands, a ligand already lets go of much of its hold on the metal, so its binding includes that, and its first barriers aren't those of the whole molecule. Whether a search finds such a form is partly chance, and can make similar precursors' binding differ by over 2 eV. The precursor's carbon has no sink in the model's main runs, so any that stays shuts the face, and limits the growth by assumption. A lack of deposition by the precursor alone, or a window's upper end, is therefore no sign that it's stable. In the other limit, if its carbon can also become graphite with no barrier, which may be too easy, the precursor alone still stops up to 650 °C in rev-vdW-DF2. Other residues, or fragments that don't reach bare C, can still shut the face, so that is no sign of stability either. Near or below the simulated amounts of C*, DFT's layers rebuild the face or react, so their saturation is unsure, and a real face may go on reacting."}, {"member": "Ni(tmeda)Cl2", "note": "No temperature can be given in rev-vdW-DF2, r²SCAN+rVV10, optB88-vdW and RPBE. As the precursor lands, a ligand already lets go of much of its hold on the metal, so its binding includes that, and its first barriers aren't those of the whole molecule. Whether a search finds such a form is partly chance, and can make similar precursors' binding differ by over 2 eV. The precursor's carbon has no sink in the model's main runs, so any that stays shuts the face, and limits the growth by assumption. A lack of deposition by the precursor alone, or a window's upper end, is therefore no sign that it's stable. In the other limit, if its carbon can also become graphite with no barrier, which may be too easy, the precursor alone still stops up to 650 °C in rev-vdW-DF2. Other residues, or fragments that don't reach bare C, can still shut the face, so that is no sign of stability either. Each functional takes free Ni(tmeda)Cl2 at its own lowest spin, with 0 unpaired electrons in rev-vdW-DF2, but 2 in r²SCAN+rVV10 and 2 in RPBE. On the face they all began from rev-vdW-DF2's spin, so one that favours another may bind it too weakly, by up to several tenths of an eV."}, {"member": "NiCl2", "note": "For this halide the functionals may err downhill. rev-vdW-DF2's enthalpy of NiCl2(g) → Ni(s) + Cl2(g) at 25 °C is 0.29 eV, 63% under CCSD(T)'s 0.78 (which uses the metal's measured sublimation), and optB88-vdW's is near it. So their growth, above all by the precursor alone, may be false or begin too cold. Any metal from the precursor by itself grows at this compound face's rates, though it would soon cover the face, so such growth may be false. In rev-vdW-DF2 NiCl2's dose is over 10,000 times its vapour pressure at 50 to 275 °C, so it would probably just condense there. The model doesn't let it, so any growth there may be false.", "rev-vdW-DF2": 473.0, "r²SCAN+rVV10": 923.0, "optB88-vdW": 573.0, "RPBE": 898.0}, {"member": "NiCp(NO)", "note": "No temperature can be given in rev-vdW-DF2, r²SCAN+rVV10 and optB88-vdW. Any metal from the precursor by itself grows at this compound face's rates, though it would soon cover the face, so such growth may be false. The precursor's carbon has no sink in the model's main runs, so any that stays shuts the face, and limits the growth by assumption. A lack of deposition by the precursor alone, or a window's upper end, is therefore no sign that it's stable. In the other limit, if its carbon can also become graphite with no barrier, which may be too easy, the precursor alone still stops up to 650 °C in rev-vdW-DF2. Other residues, or fragments that don't reach bare C, can still shut the face, so that is no sign of stability either. Near or below the simulated amounts of O*, DFT's layers rebuild the face or react, so their saturation is unsure, and a real face may go on reacting.", "RPBE": 923.0}, {"member": "NiCp2", "note": "No temperature can be given in rev-vdW-DF2, r²SCAN+rVV10, optB88-vdW and RPBE. The precursor's carbon has no sink in the model's main runs, so any that stays shuts the face, and limits the growth by assumption. A lack of deposition by the precursor alone, or a window's upper end, is therefore no sign that it's stable. In the other limit, if its carbon can also become graphite with no barrier, which may be too easy, the precursor alone first goes on depositing at 450 °C in rev-vdW-DF2. Only bare C atoms and chains become graphite, so any other fragments can jam the face, and delay that by over 100 K."}]}, {"quantity": "the lowest temperature at which one dose of the precursor by itself leaves a C atom a nm² in broken ligands, in K", "methods_and_checks": ["Our own mean-field simulations of thermal ALD on one face of the film, every 25 °C from 50 to 650 °C, with rate constants from plane-wave DFT: rev-vdW-DF2's structures and vibrations, and each functional's single points. Doses are 10 Pa of the precursor for 2 s and 100 Pa of each co-reactant for 10 s. optB88-vdW is close kin to rev-vdW-DF2, and RPBE has no dispersion, which can give a molecule a false barrier to landing. The model has only the film's own surface and buries free carbon only where a quantity says so, so it can miss the decomposition that ends a real window. It assumes that by-products never return, so that an uphill cycle can run, that a dose of Si or B limits itself, and that just one layer of a compound film can react in a cycle, and mixes freely. It also assumes that H and a co-reactant's own species don't crowd the precursor's, though in DFT's layers they do. Many windows rest on that, so a note gives rev-vdW-DF2's value with shared crowding where it differs. Each cycle has its own list of steps, whose choice can change a carbon-bearing precursor's growth hundreds of times, and decide whether there is any. A full layer can jam, since a step's products need their whole size in it, which can give a false lack of growth. Growth can be very sensitive to those sizes: making one residue 7% smaller cut one cycle's a hundredfold, and giving fragments that differ only in H their own sizes, in place of one, moved some onsets by over 200 K, in several functionals alike. Growth counts as the film's where it's near its composition, the precursor doesn't go on depositing with its residues, and no one foreign solid stays favoured, with over one atom a nm² of its foreign elements on the face, through all the doses (in unlimited growth, the precursor's) of the last cycle, or of most of the last ones where they swing. One usually is after some dose, so a real film may be impure. Growth doesn't count as self-limited where a longer dose of the precursor, or of a co-reactant with Al or Zn, was found to raise the deposit steeply, to several layers. All four functionals put every checked deposition from a halide, a carbonyl or RuO4 too far uphill, by about half of its enthalpy's mean size, so a lack of growth, or etching, may be false even where they agree. This model missed our pass mark against published processes (70% of each outcome right, and temperatures within 50 K, better than guessing their median and 75% in order). So did an earlier version, whose cases guided its changes. It ran at its own doses, on flat faces, and is fitted to no case, but wasn't built blind to any. Growth counted, self-limited or not, at any temperature that the paper tried, unless one foreign solid stayed favoured. The figures are rev-vdW-DF2's. Its new cases are too few for a pass. Of 6 processes that grew the metal, it grew it in 3, but all of those are just old cases with one more dose. In 6 that grew an oxide or a nitride, it grew no metal, but nothing else either. For 7 precursors, its temperatures of decomposition were a mean 219 K from the published ones (42% of the absolute temperature; +162 K with its sign), or 120 K (23%; +40 K) if their carbon can become graphite, against 85 K for guessing their median. Many of the published ones are only upper bounds, and one is disputed. On the old cases, which are no test of the changes, it grew the metal in 19 of the 24 that did (RPBE in 4, and rev-vdW-DF2 in 2 if every adsorbate crowds every other), and wrongly in 3 of the 11 that didn't. It was off by 78 K (16%; +58 K) in 18 lowest reported temperatures of growth, against 47 K for guessing, and by 267 K (50%; +255 K) in 8 of decomposition, or 126 K (24%; +37 K) with graphite, against 86 K. Temperatures outside 50 to 650 °C count as those ends, and without graphite 9 of the 15 precursors didn't decompose below 650 °C. Most of the processes that grew the metal burn the ligands of Ru, Rh or Ir, and none confirms the model's growth from a chloride, or of a silicide or an aluminide. The model also missed our pass mark on published processes for Co, Cu, Ni, Pt, W and four nitrides, with no silicide or aluminide among them. They were listed beforehand, but the model was then changed after runs on closely related cycles, and a few weren't calculated. In rev-vdW-DF2 it grew the metal in 13 of 15 that did (7 if every adsorbate crowds every other, and 4 in RPBE), though two of those were only a Cu precursor's own decomposition. The count stayed at 13 until more of nitrogen's steps were added, which made it 14, but that came after these results had been seen, so the gain is no test. It grew the metal in just 2 of 12 more that had been set aside as poorer tests. It grew a conducting nitride in 2 of 10 that did, and only from 450 °C. Of 28 that gave an oxide, another nitride or nothing, it wrongly grew the conductor in 11 (4 with that crowding), and nothing in 14. With O₂ or O₃ as the only co-reactant, all 12 processes of Co, Cu, Ni and W really gave oxides, but it gave the metal in 7. It was off by a mean 122 K (23% of the absolute temperature; +89 K with its sign) in 11 lowest reported temperatures of growth, most of all on the nitrides, against 79 K for guessing their median. In 11 temperatures of decomposition, many only bounds and none on Cu or Ni, it was off by 264 K (51%; +264 K), or 135 K (26%; +84 K) with graphite, against 66 K. Those figures count as 650 °C the 2 that didn't grow below that, and the 7 that didn't decompose (1 with graphite)."], "members": [{"member": "Ni(CH2CHCH2)2", "note": "Perhaps lower in rev-vdW-DF2, r²SCAN+rVV10 and optB88-vdW. Any metal from the precursor by itself grows at this compound face's rates, though it would soon cover the face, so such growth may be false. As the precursor lands, a ligand already lets go of much of its hold on the metal, so its binding includes that, and its first barriers aren't those of the whole molecule. Whether a search finds such a form is partly chance, and can make similar precursors' binding differ by over 2 eV. The precursor's carbon has no sink in the model's main runs, so any that stays shuts the face, and limits the growth by assumption. A lack of deposition by the precursor alone, or a window's upper end, is therefore no sign that it's stable. In the other limit, if its carbon can also become graphite with no barrier, which may be too easy, the precursor alone first goes on depositing at 375 °C in rev-vdW-DF2. Only bare C atoms and chains become graphite, so any other fragments can jam the face, and delay that by over 100 K.", "RPBE": 373.0}, {"member": "Ni(CH2CHCH2)Cp", "note": "Perhaps lower in rev-vdW-DF2, r²SCAN+rVV10, optB88-vdW and RPBE. Any metal from the precursor by itself grows at this compound face's rates, though it would soon cover the face, so such growth may be false. The precursor's carbon has no sink in the model's main runs, so any that stays shuts the face, and limits the growth by assumption. A lack of deposition by the precursor alone, or a window's upper end, is therefore no sign that it's stable. Only bare C atoms and chains become graphite, so any other fragments can jam the face, and delay that by over 100 K."}, {"member": "Ni(CO)4", "note": "None up to 923 K in RPBE. Any metal from the precursor by itself grows at this compound face's rates, though it would soon cover the face, so such growth may be false. The precursor's carbon has no sink in the model's main runs, so any that stays shuts the face, and limits the growth by assumption. A lack of deposition by the precursor alone, or a window's upper end, is therefore no sign that it's stable. In the other limit, if its carbon can also become graphite with no barrier, which may be too easy, the precursor alone first goes on depositing at 75 °C in rev-vdW-DF2. Only bare C atoms and chains become graphite, so any other fragments can jam the face, and delay that by over 100 K. Near or below the simulated amounts of C*, DFT's layers rebuild the face or react, so their saturation is unsure, and a real face may go on reacting.", "rev-vdW-DF2": 398.0, "r²SCAN+rVV10": 473.0, "optB88-vdW": 348.0}, {"member": "Ni(EtCp)2", "note": "None up to 923 K in RPBE. Perhaps lower in rev-vdW-DF2 and optB88-vdW. The precursor's carbon has no sink in the model's main runs, so any that stays shuts the face, and limits the growth by assumption. A lack of deposition by the precursor alone, or a window's upper end, is therefore no sign that it's stable. In the other limit, if its carbon can also become graphite with no barrier, which may be too easy, the precursor alone first goes on depositing at 400 °C in rev-vdW-DF2. Only bare C atoms and chains become graphite, so any other fragments can jam the face, and delay that by over 100 K.", "r²SCAN+rVV10": 348.0}, {"member": "Ni(Me-amd)2", "note": "Perhaps lower in rev-vdW-DF2, r²SCAN+rVV10, optB88-vdW and RPBE. Any metal from the precursor by itself grows at this compound face's rates, though it would soon cover the face, so such growth may be false. As the precursor lands, a ligand already lets go of much of its hold on the metal, so its binding includes that, and its first barriers aren't those of the whole molecule. Whether a search finds such a form is partly chance, and can make similar precursors' binding differ by over 2 eV. The precursor's carbon has no sink in the model's main runs, so any that stays shuts the face, and limits the growth by assumption. A lack of deposition by the precursor alone, or a window's upper end, is therefore no sign that it's stable. In the other limit, if its carbon can also become graphite with no barrier, which may be too easy, the precursor alone first goes on depositing at 100 °C in rev-vdW-DF2. Only bare C atoms and chains become graphite, so any other fragments can jam the face, and delay that by over 100 K. Near or below the simulated amounts of C* and N*, DFT's layers rebuild the face or react, so their saturation is unsure, and a real face may go on reacting."}, {"member": "Ni(acac)2", "note": "Perhaps lower in rev-vdW-DF2, r²SCAN+rVV10, optB88-vdW and RPBE. As the precursor lands, a ligand already lets go of much of its hold on the metal, so its binding includes that, and its first barriers aren't those of the whole molecule. Whether a search finds such a form is partly chance, and can make similar precursors' binding differ by over 2 eV. The precursor's carbon has no sink in the model's main runs, so any that stays shuts the face, and limits the growth by assumption. A lack of deposition by the precursor alone, or a window's upper end, is therefore no sign that it's stable. In the other limit, if its carbon can also become graphite with no barrier, which may be too easy, the precursor alone still stops up to 650 °C in rev-vdW-DF2. Other residues, or fragments that don't reach bare C, can still shut the face, so that is no sign of stability either. Near or below the simulated amounts of O*, DFT's layers rebuild the face or react, so their saturation is unsure, and a real face may go on reacting."}, {"member": "Ni(dmap)2", "note": "None up to 923 K in RPBE. Any metal from the precursor by itself grows at this compound face's rates, though it would soon cover the face, so such growth may be false. As the precursor lands, a ligand already lets go of much of its hold on the metal, so its binding includes that, and its first barriers aren't those of the whole molecule. Whether a search finds such a form is partly chance, and can make similar precursors' binding differ by over 2 eV. The precursor's carbon has no sink in the model's main runs, so any that stays shuts the face, and limits the growth by assumption. A lack of deposition by the precursor alone, or a window's upper end, is therefore no sign that it's stable. In the other limit, if its carbon can also become graphite with no barrier, which may be too easy, the precursor alone first goes on depositing at 225 °C in rev-vdW-DF2. Only bare C atoms and chains become graphite, so any other fragments can jam the face, and delay that by over 100 K. Near or below the simulated amounts of O*, DFT's layers rebuild the face or react, so their saturation is unsure, and a real face may go on reacting.", "rev-vdW-DF2": 473.0, "r²SCAN+rVV10": 473.0, "optB88-vdW": 473.0}, {"member": "Ni(iPr-amd)2", "note": "Perhaps lower in optB88-vdW and RPBE. As the precursor lands, a ligand already lets go of much of its hold on the metal, so its binding includes that, and its first barriers aren't those of the whole molecule. Whether a search finds such a form is partly chance, and can make similar precursors' binding differ by over 2 eV. The precursor's carbon has no sink in the model's main runs, so any that stays shuts the face, and limits the growth by assumption. A lack of deposition by the precursor alone, or a window's upper end, is therefore no sign that it's stable. In the other limit, if its carbon can also become graphite with no barrier, which may be too easy, the precursor alone still stops up to 650 °C in rev-vdW-DF2. Other residues, or fragments that don't reach bare C, can still shut the face, so that is no sign of stability either. Near or below the simulated amounts of N*, DFT's layers rebuild the face or react, so their saturation is unsure, and a real face may go on reacting.", "rev-vdW-DF2": 348.0, "r²SCAN+rVV10": 398.0}, {"member": "Ni(iPr-dad)2", "note": "None up to 923 K in RPBE. Perhaps lower in optB88-vdW. As the precursor lands, a ligand already lets go of much of its hold on the metal, so its binding includes that, and its first barriers aren't those of the whole molecule. Whether a search finds such a form is partly chance, and can make similar precursors' binding differ by over 2 eV. The precursor's carbon has no sink in the model's main runs, so any that stays shuts the face, and limits the growth by assumption. A lack of deposition by the precursor alone, or a window's upper end, is therefore no sign that it's stable. In the other limit, if its carbon can also become graphite with no barrier, which may be too easy, the precursor alone still stops up to 650 °C in rev-vdW-DF2. Other residues, or fragments that don't reach bare C, can still shut the face, so that is no sign of stability either. Near or below the simulated amounts of C*, DFT's layers rebuild the face or react, so their saturation is unsure, and a real face may go on reacting.", "rev-vdW-DF2": 348.0, "r²SCAN+rVV10": 348.0}, {"member": "Ni(tmeda)Cl2", "note": "None up to 923 K in rev-vdW-DF2, r²SCAN+rVV10, optB88-vdW and RPBE. As the precursor lands, a ligand already lets go of much of its hold on the metal, so its binding includes that, and its first barriers aren't those of the whole molecule. Whether a search finds such a form is partly chance, and can make similar precursors' binding differ by over 2 eV. The precursor's carbon has no sink in the model's main runs, so any that stays shuts the face, and limits the growth by assumption. A lack of deposition by the precursor alone, or a window's upper end, is therefore no sign that it's stable. In the other limit, if its carbon can also become graphite with no barrier, which may be too easy, the precursor alone still stops up to 650 °C in rev-vdW-DF2. Other residues, or fragments that don't reach bare C, can still shut the face, so that is no sign of stability either. Each functional takes free Ni(tmeda)Cl2 at its own lowest spin, with 0 unpaired electrons in rev-vdW-DF2, but 2 in r²SCAN+rVV10 and 2 in RPBE. On the face they all began from rev-vdW-DF2's spin, so one that favours another may bind it too weakly, by up to several tenths of an eV."}, {"member": "NiCp(NO)", "note": "Any metal from the precursor by itself grows at this compound face's rates, though it would soon cover the face, so such growth may be false. The precursor's carbon has no sink in the model's main runs, so any that stays shuts the face, and limits the growth by assumption. A lack of deposition by the precursor alone, or a window's upper end, is therefore no sign that it's stable. In the other limit, if its carbon can also become graphite with no barrier, which may be too easy, the precursor alone still stops up to 650 °C in rev-vdW-DF2. Other residues, or fragments that don't reach bare C, can still shut the face, so that is no sign of stability either. Near or below the simulated amounts of O*, DFT's layers rebuild the face or react, so their saturation is unsure, and a real face may go on reacting.", "r²SCAN+rVV10": 548.0, "optB88-vdW": 523.0, "RPBE": 548.0}, {"member": "NiCp2", "note": "None up to 923 K in RPBE. The precursor's carbon has no sink in the model's main runs, so any that stays shuts the face, and limits the growth by assumption. A lack of deposition by the precursor alone, or a window's upper end, is therefore no sign that it's stable. In the other limit, if its carbon can also become graphite with no barrier, which may be too easy, the precursor alone first goes on depositing at 450 °C in rev-vdW-DF2. Only bare C atoms and chains become graphite, so any other fragments can jam the face, and delay that by over 100 K."}]}, {"quantity": "the lowest temperature at which the precursor by itself goes on depositing if its carbon can also become graphite with no barrier, in K", "methods_and_checks": ["Our own mean-field simulations of thermal ALD on one face of the film, every 25 °C from 50 to 650 °C, with rate constants from plane-wave DFT: rev-vdW-DF2's structures and vibrations, and each functional's single points. Doses are 10 Pa of the precursor for 2 s and 100 Pa of each co-reactant for 10 s. optB88-vdW is close kin to rev-vdW-DF2, and RPBE has no dispersion, which can give a molecule a false barrier to landing. The model has only the film's own surface and buries free carbon only where a quantity says so, so it can miss the decomposition that ends a real window. It assumes that by-products never return, so that an uphill cycle can run, that a dose of Si or B limits itself, and that just one layer of a compound film can react in a cycle, and mixes freely. It also assumes that H and a co-reactant's own species don't crowd the precursor's, though in DFT's layers they do. Many windows rest on that, so a note gives rev-vdW-DF2's value with shared crowding where it differs. Each cycle has its own list of steps, whose choice can change a carbon-bearing precursor's growth hundreds of times, and decide whether there is any. A full layer can jam, since a step's products need their whole size in it, which can give a false lack of growth. Growth can be very sensitive to those sizes: making one residue 7% smaller cut one cycle's a hundredfold, and giving fragments that differ only in H their own sizes, in place of one, moved some onsets by over 200 K, in several functionals alike. Growth counts as the film's where it's near its composition, the precursor doesn't go on depositing with its residues, and no one foreign solid stays favoured, with over one atom a nm² of its foreign elements on the face, through all the doses (in unlimited growth, the precursor's) of the last cycle, or of most of the last ones where they swing. One usually is after some dose, so a real film may be impure. Growth doesn't count as self-limited where a longer dose of the precursor, or of a co-reactant with Al or Zn, was found to raise the deposit steeply, to several layers. All four functionals put every checked deposition from a halide, a carbonyl or RuO4 too far uphill, by about half of its enthalpy's mean size, so a lack of growth, or etching, may be false even where they agree. This model missed our pass mark against published processes (70% of each outcome right, and temperatures within 50 K, better than guessing their median and 75% in order). So did an earlier version, whose cases guided its changes. It ran at its own doses, on flat faces, and is fitted to no case, but wasn't built blind to any. Growth counted, self-limited or not, at any temperature that the paper tried, unless one foreign solid stayed favoured. The figures are rev-vdW-DF2's. Its new cases are too few for a pass. Of 6 processes that grew the metal, it grew it in 3, but all of those are just old cases with one more dose. In 6 that grew an oxide or a nitride, it grew no metal, but nothing else either. For 7 precursors, its temperatures of decomposition were a mean 219 K from the published ones (42% of the absolute temperature; +162 K with its sign), or 120 K (23%; +40 K) if their carbon can become graphite, against 85 K for guessing their median. Many of the published ones are only upper bounds, and one is disputed. On the old cases, which are no test of the changes, it grew the metal in 19 of the 24 that did (RPBE in 4, and rev-vdW-DF2 in 2 if every adsorbate crowds every other), and wrongly in 3 of the 11 that didn't. It was off by 78 K (16%; +58 K) in 18 lowest reported temperatures of growth, against 47 K for guessing, and by 267 K (50%; +255 K) in 8 of decomposition, or 126 K (24%; +37 K) with graphite, against 86 K. Temperatures outside 50 to 650 °C count as those ends, and without graphite 9 of the 15 precursors didn't decompose below 650 °C. Most of the processes that grew the metal burn the ligands of Ru, Rh or Ir, and none confirms the model's growth from a chloride, or of a silicide or an aluminide. The model also missed our pass mark on published processes for Co, Cu, Ni, Pt, W and four nitrides, with no silicide or aluminide among them. They were listed beforehand, but the model was then changed after runs on closely related cycles, and a few weren't calculated. In rev-vdW-DF2 it grew the metal in 13 of 15 that did (7 if every adsorbate crowds every other, and 4 in RPBE), though two of those were only a Cu precursor's own decomposition. The count stayed at 13 until more of nitrogen's steps were added, which made it 14, but that came after these results had been seen, so the gain is no test. It grew the metal in just 2 of 12 more that had been set aside as poorer tests. It grew a conducting nitride in 2 of 10 that did, and only from 450 °C. Of 28 that gave an oxide, another nitride or nothing, it wrongly grew the conductor in 11 (4 with that crowding), and nothing in 14. With O₂ or O₃ as the only co-reactant, all 12 processes of Co, Cu, Ni and W really gave oxides, but it gave the metal in 7. It was off by a mean 122 K (23% of the absolute temperature; +89 K with its sign) in 11 lowest reported temperatures of growth, most of all on the nitrides, against 79 K for guessing their median. In 11 temperatures of decomposition, many only bounds and none on Cu or Ni, it was off by 264 K (51%; +264 K), or 135 K (26%; +84 K) with graphite, against 66 K. Those figures count as 650 °C the 2 that didn't grow below that, and the 7 that didn't decompose (1 with graphite)."], "members": [{"member": "Ni(CH2CHCH2)2", "note": "Any metal from the precursor by itself grows at this compound face's rates, though it would soon cover the face, so such growth may be false. As the precursor lands, a ligand already lets go of much of its hold on the metal, so its binding includes that, and its first barriers aren't those of the whole molecule. Whether a search finds such a form is partly chance, and can make similar precursors' binding differ by over 2 eV. The precursor's carbon has no sink in the model's main runs, so any that stays shuts the face, and limits the growth by assumption. A lack of deposition by the precursor alone, or a window's upper end, is therefore no sign that it's stable. In the other limit, if its carbon can also become graphite with no barrier, which may be too easy, the precursor alone first goes on depositing at 375 °C in rev-vdW-DF2. Only bare C atoms and chains become graphite, so any other fragments can jam the face, and delay that by over 100 K.", "rev-vdW-DF2": 648.0, "r²SCAN+rVV10": 698.0, "optB88-vdW": 673.0, "RPBE": 673.0}, {"member": "Ni(CH2CHCH2)Cp", "note": "With shared crowding, 798 K. Any metal from the precursor by itself grows at this compound face's rates, though it would soon cover the face, so such growth may be false. The precursor's carbon has no sink in the model's main runs, so any that stays shuts the face, and limits the growth by assumption. A lack of deposition by the precursor alone, or a window's upper end, is therefore no sign that it's stable. Only bare C atoms and chains become graphite, so any other fragments can jam the face, and delay that by over 100 K."}, {"member": "Ni(CO)4", "note": "No temperature can be given in RPBE. Perhaps lower in optB88-vdW. With shared crowding, 373 K. Any metal from the precursor by itself grows at this compound face's rates, though it would soon cover the face, so such growth may be false. The precursor's carbon has no sink in the model's main runs, so any that stays shuts the face, and limits the growth by assumption. A lack of deposition by the precursor alone, or a window's upper end, is therefore no sign that it's stable. In the other limit, if its carbon can also become graphite with no barrier, which may be too easy, the precursor alone first goes on depositing at 75 °C in rev-vdW-DF2. Only bare C atoms and chains become graphite, so any other fragments can jam the face, and delay that by over 100 K. Near or below the simulated amounts of C*, DFT's layers rebuild the face or react, so their saturation is unsure, and a real face may go on reacting.", "rev-vdW-DF2": 348.0, "r²SCAN+rVV10": 423.0}, {"member": "Ni(EtCp)2", "note": "No temperature can be given in RPBE. With shared crowding, none. The precursor's carbon has no sink in the model's main runs, so any that stays shuts the face, and limits the growth by assumption. A lack of deposition by the precursor alone, or a window's upper end, is therefore no sign that it's stable. In the other limit, if its carbon can also become graphite with no barrier, which may be too easy, the precursor alone first goes on depositing at 400 °C in rev-vdW-DF2. Only bare C atoms and chains become graphite, so any other fragments can jam the face, and delay that by over 100 K.", "rev-vdW-DF2": 673.0, "r²SCAN+rVV10": 723.0, "optB88-vdW": 673.0}, {"member": "Ni(Me-amd)2", "note": "No temperature can be given in r²SCAN+rVV10 and optB88-vdW. With shared crowding, none. Any metal from the precursor by itself grows at this compound face's rates, though it would soon cover the face, so such growth may be false. As the precursor lands, a ligand already lets go of much of its hold on the metal, so its binding includes that, and its first barriers aren't those of the whole molecule. Whether a search finds such a form is partly chance, and can make similar precursors' binding differ by over 2 eV. The precursor's carbon has no sink in the model's main runs, so any that stays shuts the face, and limits the growth by assumption. A lack of deposition by the precursor alone, or a window's upper end, is therefore no sign that it's stable. In the other limit, if its carbon can also become graphite with no barrier, which may be too easy, the precursor alone first goes on depositing at 100 °C in rev-vdW-DF2. Only bare C atoms and chains become graphite, so any other fragments can jam the face, and delay that by over 100 K. Near or below the simulated amounts of C* and N*, DFT's layers rebuild the face or react, so their saturation is unsure, and a real face may go on reacting.", "rev-vdW-DF2": 373.0, "RPBE": 373.0}, {"member": "Ni(acac)2", "note": "No temperature can be given in rev-vdW-DF2, r²SCAN+rVV10, optB88-vdW and RPBE. As the precursor lands, a ligand already lets go of much of its hold on the metal, so its binding includes that, and its first barriers aren't those of the whole molecule. Whether a search finds such a form is partly chance, and can make similar precursors' binding differ by over 2 eV. The precursor's carbon has no sink in the model's main runs, so any that stays shuts the face, and limits the growth by assumption. A lack of deposition by the precursor alone, or a window's upper end, is therefore no sign that it's stable. In the other limit, if its carbon can also become graphite with no barrier, which may be too easy, the precursor alone still stops up to 650 °C in rev-vdW-DF2. Other residues, or fragments that don't reach bare C, can still shut the face, so that is no sign of stability either. Near or below the simulated amounts of O*, DFT's layers rebuild the face or react, so their saturation is unsure, and a real face may go on reacting."}, {"member": "Ni(dmap)2", "note": "With shared crowding, 523 K. Any metal from the precursor by itself grows at this compound face's rates, though it would soon cover the face, so such growth may be false. As the precursor lands, a ligand already lets go of much of its hold on the metal, so its binding includes that, and its first barriers aren't those of the whole molecule. Whether a search finds such a form is partly chance, and can make similar precursors' binding differ by over 2 eV. The precursor's carbon has no sink in the model's main runs, so any that stays shuts the face, and limits the growth by assumption. A lack of deposition by the precursor alone, or a window's upper end, is therefore no sign that it's stable. In the other limit, if its carbon can also become graphite with no barrier, which may be too easy, the precursor alone first goes on depositing at 225 °C in rev-vdW-DF2. Only bare C atoms and chains become graphite, so any other fragments can jam the face, and delay that by over 100 K. Near or below the simulated amounts of O*, DFT's layers rebuild the face or react, so their saturation is unsure, and a real face may go on reacting.", "r²SCAN+rVV10": 523.0, "RPBE": 473.0}, {"member": "Ni(iPr-amd)2", "note": "No temperature can be given in rev-vdW-DF2, r²SCAN+rVV10, optB88-vdW and RPBE. As the precursor lands, a ligand already lets go of much of its hold on the metal, so its binding includes that, and its first barriers aren't those of the whole molecule. Whether a search finds such a form is partly chance, and can make similar precursors' binding differ by over 2 eV. The precursor's carbon has no sink in the model's main runs, so any that stays shuts the face, and limits the growth by assumption. A lack of deposition by the precursor alone, or a window's upper end, is therefore no sign that it's stable. In the other limit, if its carbon can also become graphite with no barrier, which may be too easy, the precursor alone still stops up to 650 °C in rev-vdW-DF2. Other residues, or fragments that don't reach bare C, can still shut the face, so that is no sign of stability either. Near or below the simulated amounts of N*, DFT's layers rebuild the face or react, so their saturation is unsure, and a real face may go on reacting."}, {"member": "Ni(iPr-dad)2", "note": "No temperature can be given in rev-vdW-DF2, r²SCAN+rVV10, optB88-vdW and RPBE. As the precursor lands, a ligand already lets go of much of its hold on the metal, so its binding includes that, and its first barriers aren't those of the whole molecule. Whether a search finds such a form is partly chance, and can make similar precursors' binding differ by over 2 eV. The precursor's carbon has no sink in the model's main runs, so any that stays shuts the face, and limits the growth by assumption. A lack of deposition by the precursor alone, or a window's upper end, is therefore no sign that it's stable. In the other limit, if its carbon can also become graphite with no barrier, which may be too easy, the precursor alone still stops up to 650 °C in rev-vdW-DF2. Other residues, or fragments that don't reach bare C, can still shut the face, so that is no sign of stability either. Near or below the simulated amounts of C*, DFT's layers rebuild the face or react, so their saturation is unsure, and a real face may go on reacting."}, {"member": "Ni(tmeda)Cl2", "note": "No temperature can be given in rev-vdW-DF2, r²SCAN+rVV10, optB88-vdW and RPBE. As the precursor lands, a ligand already lets go of much of its hold on the metal, so its binding includes that, and its first barriers aren't those of the whole molecule. Whether a search finds such a form is partly chance, and can make similar precursors' binding differ by over 2 eV. The precursor's carbon has no sink in the model's main runs, so any that stays shuts the face, and limits the growth by assumption. A lack of deposition by the precursor alone, or a window's upper end, is therefore no sign that it's stable. In the other limit, if its carbon can also become graphite with no barrier, which may be too easy, the precursor alone still stops up to 650 °C in rev-vdW-DF2. Other residues, or fragments that don't reach bare C, can still shut the face, so that is no sign of stability either. Each functional takes free Ni(tmeda)Cl2 at its own lowest spin, with 0 unpaired electrons in rev-vdW-DF2, but 2 in r²SCAN+rVV10 and 2 in RPBE. On the face they all began from rev-vdW-DF2's spin, so one that favours another may bind it too weakly, by up to several tenths of an eV."}, {"member": "NiCp(NO)", "note": "No temperature can be given in rev-vdW-DF2, r²SCAN+rVV10, optB88-vdW and RPBE. Any metal from the precursor by itself grows at this compound face's rates, though it would soon cover the face, so such growth may be false. The precursor's carbon has no sink in the model's main runs, so any that stays shuts the face, and limits the growth by assumption. A lack of deposition by the precursor alone, or a window's upper end, is therefore no sign that it's stable. In the other limit, if its carbon can also become graphite with no barrier, which may be too easy, the precursor alone still stops up to 650 °C in rev-vdW-DF2. Other residues, or fragments that don't reach bare C, can still shut the face, so that is no sign of stability either. Near or below the simulated amounts of O*, DFT's layers rebuild the face or react, so their saturation is unsure, and a real face may go on reacting."}, {"member": "NiCp2", "note": "No temperature can be given in RPBE. With shared crowding, 773 K. The precursor's carbon has no sink in the model's main runs, so any that stays shuts the face, and limits the growth by assumption. A lack of deposition by the precursor alone, or a window's upper end, is therefore no sign that it's stable. In the other limit, if its carbon can also become graphite with no barrier, which may be too easy, the precursor alone first goes on depositing at 450 °C in rev-vdW-DF2. Only bare C atoms and chains become graphite, so any other fragments can jam the face, and delay that by over 100 K.", "rev-vdW-DF2": 723.0, "optB88-vdW": 698.0}]}, {"quantity": "the width of the film's window of self-limited growth up to 400 °C, in K (25 for each temperature in it)", "methods_and_checks": ["Our own mean-field simulations of thermal ALD on one face of the film, every 25 °C from 50 to 650 °C, with rate constants from plane-wave DFT: rev-vdW-DF2's structures and vibrations, and each functional's single points. Doses are 10 Pa of the precursor for 2 s and 100 Pa of each co-reactant for 10 s. optB88-vdW is close kin to rev-vdW-DF2, and RPBE has no dispersion, which can give a molecule a false barrier to landing. The model has only the film's own surface and buries free carbon only where a quantity says so, so it can miss the decomposition that ends a real window. It assumes that by-products never return, so that an uphill cycle can run, that a dose of Si or B limits itself, and that just one layer of a compound film can react in a cycle, and mixes freely. It also assumes that H and a co-reactant's own species don't crowd the precursor's, though in DFT's layers they do. Many windows rest on that, so a note gives rev-vdW-DF2's value with shared crowding where it differs. Each cycle has its own list of steps, whose choice can change a carbon-bearing precursor's growth hundreds of times, and decide whether there is any. A full layer can jam, since a step's products need their whole size in it, which can give a false lack of growth. Growth can be very sensitive to those sizes: making one residue 7% smaller cut one cycle's a hundredfold, and giving fragments that differ only in H their own sizes, in place of one, moved some onsets by over 200 K, in several functionals alike. Growth counts as the film's where it's near its composition, the precursor doesn't go on depositing with its residues, and no one foreign solid stays favoured, with over one atom a nm² of its foreign elements on the face, through all the doses (in unlimited growth, the precursor's) of the last cycle, or of most of the last ones where they swing. One usually is after some dose, so a real film may be impure. Growth doesn't count as self-limited where a longer dose of the precursor, or of a co-reactant with Al or Zn, was found to raise the deposit steeply, to several layers. All four functionals put every checked deposition from a halide, a carbonyl or RuO4 too far uphill, by about half of its enthalpy's mean size, so a lack of growth, or etching, may be false even where they agree. This model missed our pass mark against published processes (70% of each outcome right, and temperatures within 50 K, better than guessing their median and 75% in order). So did an earlier version, whose cases guided its changes. It ran at its own doses, on flat faces, and is fitted to no case, but wasn't built blind to any. Growth counted, self-limited or not, at any temperature that the paper tried, unless one foreign solid stayed favoured. The figures are rev-vdW-DF2's. Its new cases are too few for a pass. Of 6 processes that grew the metal, it grew it in 3, but all of those are just old cases with one more dose. In 6 that grew an oxide or a nitride, it grew no metal, but nothing else either. For 7 precursors, its temperatures of decomposition were a mean 219 K from the published ones (42% of the absolute temperature; +162 K with its sign), or 120 K (23%; +40 K) if their carbon can become graphite, against 85 K for guessing their median. Many of the published ones are only upper bounds, and one is disputed. On the old cases, which are no test of the changes, it grew the metal in 19 of the 24 that did (RPBE in 4, and rev-vdW-DF2 in 2 if every adsorbate crowds every other), and wrongly in 3 of the 11 that didn't. It was off by 78 K (16%; +58 K) in 18 lowest reported temperatures of growth, against 47 K for guessing, and by 267 K (50%; +255 K) in 8 of decomposition, or 126 K (24%; +37 K) with graphite, against 86 K. Temperatures outside 50 to 650 °C count as those ends, and without graphite 9 of the 15 precursors didn't decompose below 650 °C. Most of the processes that grew the metal burn the ligands of Ru, Rh or Ir, and none confirms the model's growth from a chloride, or of a silicide or an aluminide. The model also missed our pass mark on published processes for Co, Cu, Ni, Pt, W and four nitrides, with no silicide or aluminide among them. They were listed beforehand, but the model was then changed after runs on closely related cycles, and a few weren't calculated. In rev-vdW-DF2 it grew the metal in 13 of 15 that did (7 if every adsorbate crowds every other, and 4 in RPBE), though two of those were only a Cu precursor's own decomposition. The count stayed at 13 until more of nitrogen's steps were added, which made it 14, but that came after these results had been seen, so the gain is no test. It grew the metal in just 2 of 12 more that had been set aside as poorer tests. It grew a conducting nitride in 2 of 10 that did, and only from 450 °C. Of 28 that gave an oxide, another nitride or nothing, it wrongly grew the conductor in 11 (4 with that crowding), and nothing in 14. With O₂ or O₃ as the only co-reactant, all 12 processes of Co, Cu, Ni and W really gave oxides, but it gave the metal in 7. It was off by a mean 122 K (23% of the absolute temperature; +89 K with its sign) in 11 lowest reported temperatures of growth, most of all on the nitrides, against 79 K for guessing their median. In 11 temperatures of decomposition, many only bounds and none on Cu or Ni, it was off by 264 K (51%; +264 K), or 135 K (26%; +84 K) with graphite, against 66 K. Those figures count as 650 °C the 2 that didn't grow below that, and the 7 that didn't decompose (1 with graphite)."], "members": [{"member": "Ni(CH2CHCH2)2", "note": "Any metal from the precursor by itself grows at this compound face's rates, though it would soon cover the face, so such growth may be false. As the precursor lands, a ligand already lets go of much of its hold on the metal, so its binding includes that, and its first barriers aren't those of the whole molecule. Whether a search finds such a form is partly chance, and can make similar precursors' binding differ by over 2 eV. The precursor's carbon has no sink in the model's main runs, so any that stays shuts the face, and limits the growth by assumption. A lack of deposition by the precursor alone, or a window's upper end, is therefore no sign that it's stable. In the other limit, if its carbon can also become graphite with no barrier, which may be too easy, the precursor alone first goes on depositing at 375 °C in rev-vdW-DF2. Only bare C atoms and chains become graphite, so any other fragments can jam the face, and delay that by over 100 K. In rev-vdW-DF2 at 325 to 350 °C a dose converts or removes nearly all of the main solid in the one layer within reach, so with a deeper reach it might go on.", "rev-vdW-DF2": 0.0, "r²SCAN+rVV10": 0.0, "optB88-vdW": 0.0, "RPBE": 0.0}, {"member": "Ni(CH2CHCH2)Cp", "note": "Any metal from the precursor by itself grows at this compound face's rates, though it would soon cover the face, so such growth may be false. The precursor's carbon has no sink in the model's main runs, so any that stays shuts the face, and limits the growth by assumption. A lack of deposition by the precursor alone, or a window's upper end, is therefore no sign that it's stable. Only bare C atoms and chains become graphite, so any other fragments can jam the face, and delay that by over 100 K.", "rev-vdW-DF2": 0.0, "r²SCAN+rVV10": 0.0, "optB88-vdW": 0.0, "RPBE": 0.0}, {"member": "Ni(CO)4", "note": "Any metal from the precursor by itself grows at this compound face's rates, though it would soon cover the face, so such growth may be false. The precursor's carbon has no sink in the model's main runs, so any that stays shuts the face, and limits the growth by assumption. A lack of deposition by the precursor alone, or a window's upper end, is therefore no sign that it's stable. In the other limit, if its carbon can also become graphite with no barrier, which may be too easy, the precursor alone first goes on depositing at 75 °C in rev-vdW-DF2. Only bare C atoms and chains become graphite, so any other fragments can jam the face, and delay that by over 100 K. Near or below the simulated amounts of C*, DFT's layers rebuild the face or react, so their saturation is unsure, and a real face may go on reacting.", "rev-vdW-DF2": 0.0, "r²SCAN+rVV10": 0.0, "optB88-vdW": 0.0, "RPBE": 0.0}, {"member": "Ni(EtCp)2", "note": "The precursor's carbon has no sink in the model's main runs, so any that stays shuts the face, and limits the growth by assumption. A lack of deposition by the precursor alone, or a window's upper end, is therefore no sign that it's stable. In the other limit, if its carbon can also become graphite with no barrier, which may be too easy, the precursor alone first goes on depositing at 400 °C in rev-vdW-DF2. Only bare C atoms and chains become graphite, so any other fragments can jam the face, and delay that by over 100 K. In rev-vdW-DF2 at 200 °C a dose converts or removes nearly all of the main solid in the one layer within reach, so with a deeper reach it might go on.", "rev-vdW-DF2": 0.0, "r²SCAN+rVV10": 0.0, "optB88-vdW": 0.0, "RPBE": 0.0}, {"member": "Ni(Me-amd)2", "note": "Any metal from the precursor by itself grows at this compound face's rates, though it would soon cover the face, so such growth may be false. As the precursor lands, a ligand already lets go of much of its hold on the metal, so its binding includes that, and its first barriers aren't those of the whole molecule. Whether a search finds such a form is partly chance, and can make similar precursors' binding differ by over 2 eV. The precursor's carbon has no sink in the model's main runs, so any that stays shuts the face, and limits the growth by assumption. A lack of deposition by the precursor alone, or a window's upper end, is therefore no sign that it's stable. In the other limit, if its carbon can also become graphite with no barrier, which may be too easy, the precursor alone first goes on depositing at 100 °C in rev-vdW-DF2. Only bare C atoms and chains become graphite, so any other fragments can jam the face, and delay that by over 100 K. Growth counts as self-limited at 225 to 350 °C in rev-vdW-DF2, though it's unlimited at a lower temperature. Only thresholds tell the two apart, so it may still rise in step with the dose. At 200 °C in r²SCAN+rVV10; 100 °C in RPBE, where no growth is given, Ni starts to deposit within 200 more cycles, though perhaps not as the pure film. A functional was run so long at one temperature at most, so growth may start late at others too. In rev-vdW-DF2 at 325 and 400 °C a dose converts or removes nearly all of the main solid in the one layer within reach, so with a deeper reach it might go on. Near or below the simulated amounts of C* and N*, DFT's layers rebuild the face or react, so their saturation is unsure, and a real face may go on reacting.", "rev-vdW-DF2": 0.0, "r²SCAN+rVV10": 0.0, "optB88-vdW": 0.0, "RPBE": 0.0}, {"member": "Ni(PF3)4", "note": "Near or below the simulated amounts of C*, DFT's layers rebuild the face or react, so their saturation is unsure, and a real face may go on reacting.", "rev-vdW-DF2": 0.0, "r²SCAN+rVV10": 0.0, "optB88-vdW": 0.0, "RPBE": 0.0}, {"member": "Ni(acac)2", "note": "As the precursor lands, a ligand already lets go of much of its hold on the metal, so its binding includes that, and its first barriers aren't those of the whole molecule. Whether a search finds such a form is partly chance, and can make similar precursors' binding differ by over 2 eV. The precursor's carbon has no sink in the model's main runs, so any that stays shuts the face, and limits the growth by assumption. A lack of deposition by the precursor alone, or a window's upper end, is therefore no sign that it's stable. In the other limit, if its carbon can also become graphite with no barrier, which may be too easy, the precursor alone still stops up to 650 °C in rev-vdW-DF2. Other residues, or fragments that don't reach bare C, can still shut the face, so that is no sign of stability either. Near or below the simulated amounts of O*, DFT's layers rebuild the face or react, so their saturation is unsure, and a real face may go on reacting.", "rev-vdW-DF2": 0.0, "r²SCAN+rVV10": 0.0, "optB88-vdW": 0.0, "RPBE": 0.0}, {"member": "Ni(dmap)2", "note": "Any metal from the precursor by itself grows at this compound face's rates, though it would soon cover the face, so such growth may be false. As the precursor lands, a ligand already lets go of much of its hold on the metal, so its binding includes that, and its first barriers aren't those of the whole molecule. Whether a search finds such a form is partly chance, and can make similar precursors' binding differ by over 2 eV. The precursor's carbon has no sink in the model's main runs, so any that stays shuts the face, and limits the growth by assumption. A lack of deposition by the precursor alone, or a window's upper end, is therefore no sign that it's stable. In the other limit, if its carbon can also become graphite with no barrier, which may be too easy, the precursor alone first goes on depositing at 225 °C in rev-vdW-DF2. Only bare C atoms and chains become graphite, so any other fragments can jam the face, and delay that by over 100 K. Growth counts as self-limited at 275 to 350 °C in rev-vdW-DF2, though it's unlimited at a lower temperature. Only thresholds tell the two apart, so it may still rise in step with the dose. At 100 °C in RPBE the cycles don't settle, but swing, and their mean is given. Such swings need the model's uniform layer, and may not be real. In rev-vdW-DF2 at 275 to 350 and 400 °C a dose converts or removes nearly all of the main solid in the one layer within reach, so with a deeper reach it might go on. Near or below the simulated amounts of O*, DFT's layers rebuild the face or react, so their saturation is unsure, and a real face may go on reacting.", "rev-vdW-DF2": 0.0, "r²SCAN+rVV10": 0.0, "optB88-vdW": 0.0, "RPBE": 0.0}, {"member": "Ni(iPr-amd)2", "note": "As the precursor lands, a ligand already lets go of much of its hold on the metal, so its binding includes that, and its first barriers aren't those of the whole molecule. Whether a search finds such a form is partly chance, and can make similar precursors' binding differ by over 2 eV. The precursor's carbon has no sink in the model's main runs, so any that stays shuts the face, and limits the growth by assumption. A lack of deposition by the precursor alone, or a window's upper end, is therefore no sign that it's stable. In the other limit, if its carbon can also become graphite with no barrier, which may be too easy, the precursor alone still stops up to 650 °C in rev-vdW-DF2. Other residues, or fragments that don't reach bare C, can still shut the face, so that is no sign of stability either. Near or below the simulated amounts of N*, DFT's layers rebuild the face or react, so their saturation is unsure, and a real face may go on reacting.", "rev-vdW-DF2": 0.0, "r²SCAN+rVV10": 0.0, "optB88-vdW": 0.0, "RPBE": 0.0}, {"member": "Ni(iPr-dad)2", "note": "As the precursor lands, a ligand already lets go of much of its hold on the metal, so its binding includes that, and its first barriers aren't those of the whole molecule. Whether a search finds such a form is partly chance, and can make similar precursors' binding differ by over 2 eV. The precursor's carbon has no sink in the model's main runs, so any that stays shuts the face, and limits the growth by assumption. A lack of deposition by the precursor alone, or a window's upper end, is therefore no sign that it's stable. In the other limit, if its carbon can also become graphite with no barrier, which may be too easy, the precursor alone still stops up to 650 °C in rev-vdW-DF2. Other residues, or fragments that don't reach bare C, can still shut the face, so that is no sign of stability either. In rev-vdW-DF2 at 100 to 200 °C a dose converts or removes nearly all of the main solid in the one layer within reach, so with a deeper reach it might go on. Near or below the simulated amounts of C*, DFT's layers rebuild the face or react, so their saturation is unsure, and a real face may go on reacting.", "rev-vdW-DF2": 0.0, "r²SCAN+rVV10": 0.0, "optB88-vdW": 0.0, "RPBE": 0.0}, {"member": "Ni(tmeda)Cl2", "note": "As the precursor lands, a ligand already lets go of much of its hold on the metal, so its binding includes that, and its first barriers aren't those of the whole molecule. Whether a search finds such a form is partly chance, and can make similar precursors' binding differ by over 2 eV. The precursor's carbon has no sink in the model's main runs, so any that stays shuts the face, and limits the growth by assumption. A lack of deposition by the precursor alone, or a window's upper end, is therefore no sign that it's stable. In the other limit, if its carbon can also become graphite with no barrier, which may be too easy, the precursor alone still stops up to 650 °C in rev-vdW-DF2. Other residues, or fragments that don't reach bare C, can still shut the face, so that is no sign of stability either. Each functional takes free Ni(tmeda)Cl2 at its own lowest spin, with 0 unpaired electrons in rev-vdW-DF2, but 2 in r²SCAN+rVV10 and 2 in RPBE. On the face they all began from rev-vdW-DF2's spin, so one that favours another may bind it too weakly, by up to several tenths of an eV. In rev-vdW-DF2 at 325 to 400 °C a dose converts or removes nearly all of the main solid in the one layer within reach, so with a deeper reach it might go on.", "rev-vdW-DF2": 0.0, "r²SCAN+rVV10": 0.0, "optB88-vdW": 0.0, "RPBE": 0.0}, {"member": "NiCl2", "note": "For this halide the functionals may err downhill. rev-vdW-DF2's enthalpy of NiCl2(g) → Ni(s) + Cl2(g) at 25 °C is 0.29 eV, 63% under CCSD(T)'s 0.78 (which uses the metal's measured sublimation), and optB88-vdW's is near it. So their growth, above all by the precursor alone, may be false or begin too cold. Any metal from the precursor by itself grows at this compound face's rates, though it would soon cover the face, so such growth may be false. In rev-vdW-DF2 NiCl2's dose is over 10,000 times its vapour pressure at 50 to 275 °C, so it would probably just condense there. The model doesn't let it, so any growth there may be false. In rev-vdW-DF2 at 275 to 400 °C a dose converts or removes nearly all of the main solid in the one layer within reach, so with a deeper reach it might go on.", "rev-vdW-DF2": 0.0, "r²SCAN+rVV10": 0.0, "optB88-vdW": 0.0, "RPBE": 0.0}, {"member": "NiCp(NO)", "note": "Any metal from the precursor by itself grows at this compound face's rates, though it would soon cover the face, so such growth may be false. The precursor's carbon has no sink in the model's main runs, so any that stays shuts the face, and limits the growth by assumption. A lack of deposition by the precursor alone, or a window's upper end, is therefore no sign that it's stable. In the other limit, if its carbon can also become graphite with no barrier, which may be too easy, the precursor alone still stops up to 650 °C in rev-vdW-DF2. Other residues, or fragments that don't reach bare C, can still shut the face, so that is no sign of stability either. Near or below the simulated amounts of O*, DFT's layers rebuild the face or react, so their saturation is unsure, and a real face may go on reacting.", "rev-vdW-DF2": 0.0, "r²SCAN+rVV10": 0.0, "optB88-vdW": 0.0, "RPBE": 0.0}, {"member": "NiCp2", "note": "The precursor's carbon has no sink in the model's main runs, so any that stays shuts the face, and limits the growth by assumption. A lack of deposition by the precursor alone, or a window's upper end, is therefore no sign that it's stable. In the other limit, if its carbon can also become graphite with no barrier, which may be too easy, the precursor alone first goes on depositing at 450 °C in rev-vdW-DF2. Only bare C atoms and chains become graphite, so any other fragments can jam the face, and delay that by over 100 K. In rev-vdW-DF2 at 100 to 150 °C a dose converts or removes nearly all of the main solid in the one layer within reach, so with a deeper reach it might go on.", "rev-vdW-DF2": 0.0, "r²SCAN+rVV10": 0.0, "optB88-vdW": 0.0, "RPBE": 0.0}], "agreement": {"margin": 25.0, "all methods but RPBE": {"on_each_member's_sign": {"agree": 0, "disagree": 0, "too_close_to_tell": 14}, "on_each_pair's_order": {"agree": 0, "disagree": 0, "too_close_to_tell": 91}}, "all methods": {"on_each_member's_sign": {"agree": 0, "disagree": 0, "too_close_to_tell": 14}, "on_each_pair's_order": {"agree": 0, "disagree": 0, "too_close_to_tell": 91}}, "r²SCAN+rVV10 against rev-vdW-DF2": {"on_each_member's_sign": {"agree": 0, "disagree": 0, "too_close_to_tell": 14}, "on_each_pair's_order": {"agree": 0, "disagree": 0, "too_close_to_tell": 91}, "mean_difference": 0.0, "mean_absolute_difference_as_percent_of_the_mean_size": null, "mean_absolute_difference_in_changes_between_members_as_percent_of_their_mean_size": null}, "optB88-vdW against rev-vdW-DF2": {"on_each_member's_sign": {"agree": 0, "disagree": 0, "too_close_to_tell": 14}, "on_each_pair's_order": {"agree": 0, "disagree": 0, "too_close_to_tell": 91}, "mean_difference": 0.0, "mean_absolute_difference_as_percent_of_the_mean_size": null, "mean_absolute_difference_in_changes_between_members_as_percent_of_their_mean_size": null}, "RPBE against rev-vdW-DF2": {"on_each_member's_sign": {"agree": 0, "disagree": 0, "too_close_to_tell": 14}, "on_each_pair's_order": {"agree": 0, "disagree": 0, "too_close_to_tell": 91}, "mean_difference": 0.0, "mean_absolute_difference_as_percent_of_the_mean_size": null, "mean_absolute_difference_in_changes_between_members_as_percent_of_their_mean_size": null}}}]}